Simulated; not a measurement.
{"property": "nucleation of a metal on a surface: a small cluster, flat against heaped", "metal": "Ir", "atoms": 2, "substrate": "Ir(111)", "series": ["Ir clusters on Ir(111), by the number of atoms", "Clusters of 2 atoms on Ir(111), by the metal", "Clusters of 2 Ir atoms, by the substrate"], "slab": "The slab was cut from the bulk crystal, and its lowest 32 atoms are held. Its cell has 64 atoms.", "method": "Plane-wave PAW DFT, with a dipole correction, a 3×3 k-mesh and 0.15 eV of Gaussian smearing, from which the energies are extrapolated to none. r²SCAN+rVV10 (cutoff 570 eV) chose the structures. RPBE (420 eV) and PBEsol (420 eV) relaxed those again wherever they give a value, with no wider search. Each of these has its own lattice constant. In the DFT code each final energy had a search for lower electronic states with collinear spins, which doesn't try every magnetic order. There is no spin–orbit, zero-point or thermal term, and no vibrations were calculated. The free atom is in each method's lowest state, which needn't be the real atom's.", "search": "The learned potentials PET-MAD-S v1.6.0 and PET-OMat-S v1.0.0 (with D3) relaxed 200 random, grown and altered starts, and any that split or came within 4.3 Å of its periodic image was dropped. r²SCAN+rVV10 at 450 eV on a 2×2 k-mesh shifted off Γ began to relax 8 of their low structures, and went on with 3, of which 3 had the full settings. A potential also chose some of the relaxations' steps, but every structure here ends on DFT's own forces (at most 0.06 eV/Å, or 0.08 in the other relaxed methods).", "definitions": "A cluster is heaped if an atom sits on top of others, or stands over 1.2 Å above one and clearly further from the slab, so an upright one counts. Any other is called flat, and can be tilted, puckered or even three-dimensional. Either may be a saddle. One under which a bond of the slab has parted counts apart, as reacted. Reactions, alloying and defects weren't searched for. But for their difference, the energies are of the lower of flat and heaped, and a positive binding is a gain.", "known_errors": "This method missed our own marks against measurements. In r²SCAN+rVV10, dimers' binding on metals had a median error of 47% (0.09 eV; always guessing the measured median gives 34%), too strong in 6 of 14, with the right sign in 10 of 11 changes over 0.1 eV. Lone atoms' binding, nearly all on metals, had a median error of 26% (0.53 eV; always guessing the measured median gives 15%), too strong in 21 of 26, with the right sign in 48 of 62 changes over 0.1 eV. Whether the flat cluster of six is the lower gave the observed wetting in 50 of 59 pairs, and wrongly said 'wets' in 9 and 'does not wet' in 0, while guessing that metals alone are wetted gets 50. No nitride, silica or passivated face was among these. A search of twice the effort from another seed, on 25 random pairs of this sort, ended over 0.1 eV lower for 8 of 129 structures and as much higher for 1 (by at most 1.2 eV, or 11% of that one's binding against free atoms). It found 6 forms that the first hadn't, and missed 3. With a denser mesh (and a metal one layer thicker) or a wider sheet, the binding per atom of 12 clusters of four against free atoms moved by at most 0.09 eV (2%). Heaped less flat moved by at most 0.11 eV (10% of its mean size), but for one case whose new search missed the lowest heap, by 2.0 eV.", "energies_eV": {"heaped less flat, for the whole cluster (positive if flat is lower)": {"r²SCAN+rVV10": 2.28, "RPBE": 1.8, "PBEsol": 2.42}, "binding per atom, against lone adatoms": {"r²SCAN+rVV10": 0.38, "RPBE": 0.34, "PBEsol": 0.43}, "binding of the last atom, against a lone adatom": {"r²SCAN+rVV10": 0.76, "RPBE": 0.67, "PBEsol": 0.86}, "energy per atom over the bulk metal": {"r²SCAN+rVV10": 1.78, "RPBE": 1.47, "PBEsol": 1.81}, "binding per atom, against free atoms": {"r²SCAN+rVV10": 5.8, "RPBE": 5.06, "PBEsol": 6.56}}, "agreement_on_the_sign": {"heaped less flat, for the whole cluster (positive if flat is lower)": "all 3 methods agree", "binding per atom, against lone adatoms": "all 3 methods agree"}, "structures_in_r²SCAN+rVV10": {"surface_cell_ang": [[10.84, 0.0], [5.42, 9.39]], "flat": {"shape": "a line", "raised_atoms": 0, "distances_between_neighbours_ang": [2.43], "each_atom's_nearest_in_the_slab_ang": ["Ir 2.44, Ir 2.51, Ir 2.63", "Ir 2.44, Ir 2.51, Ir 2.63"], "heights_over_the_clean_slab's_highest_atom_but_H_ang": [1.96, 1.96], "largest_move_of_a_slab_atom_but_H_ang": 0.14, "bader_charge_e": -0.09, "atoms'_Hirshfeld_moments_muB": [0.3, 0.3], "moment_of_the_cell_muB": 0.7, "work_function_eV": 5.0, "binding_within_the_cluster_lifted_off_and_frozen_eV": 3.72, "binding_of_that_frozen_cluster_to_the_slab_eV": 7.88, "distance_to_its_periodic_image_ang": 8.4, "atoms_from_its_middle_ang": ["Ir -0.61 1.05 0.00", "Ir 0.61 -1.05 0.00"], "nearest_slab_atoms_ang": ["Ir 2.00 -0.44 -1.91", "Ir 0.62 1.95 -1.91", "Ir -0.92 -0.53 -1.93", "Ir 0.53 -2.88 -1.89", "Ir -2.23 1.89 -1.89"]}, "heaped": {"shape": "a line", "raised_atoms": 1, "distances_between_neighbours_ang": [2.25], "each_atom's_nearest_in_the_slab_ang": ["Ir 4.37", "Ir 2.45, Ir 2.46, Ir 2.46"], "heights_over_the_clean_slab's_highest_atom_but_H_ang": [4.11, 1.86], "largest_move_of_a_slab_atom_but_H_ang": 0.13, "bader_charge_e": -0.02, "atoms'_Hirshfeld_moments_muB": [1.5, 0.2], "moment_of_the_cell_muB": 1.8, "work_function_eV": 5.11, "binding_within_the_cluster_lifted_off_and_frozen_eV": 4.06, "binding_of_that_frozen_cluster_to_the_slab_eV": 5.27, "distance_to_its_periodic_image_ang": 10.8, "atoms_from_its_middle_ang": ["Ir 0.00 0.01 1.12", "Ir 0.00 -0.01 -1.12"], "nearest_slab_atoms_ang": ["Ir 0.00 -1.69 -2.92", "Ir -1.45 0.84 -2.92", "Ir 1.45 0.83 -2.92"]}}, "lone_adatom": {"binding_against_the_free_atom_eV": {"r²SCAN+rVV10": 5.42, "RPBE": 4.72, "PBEsol": 6.13}, "in_r²SCAN+rVV10": {"each_atom's_nearest_in_the_slab_ang": ["Ir 2.44, Ir 2.44, Ir 2.44"], "heights_over_the_clean_slab's_highest_atom_but_H_ang": [1.83], "largest_move_of_a_slab_atom_but_H_ang": 0.15, "bader_charge_e": -0.06, "atoms'_Hirshfeld_moments_muB": [0.9], "moment_of_the_cell_muB": 1.5, "work_function_eV": 5.1}}, "free_atom's_unpaired_electrons": {"r²SCAN+rVV10": 3.0, "RPBE": 3.0, "PBEsol": 3.0}, "bulk_metal_cohesive_energy_eV": {"r²SCAN+rVV10": 7.58, "RPBE": 6.53, "PBEsol": 8.38}, "clean_slab_in_r²SCAN+rVV10": {"work_function_eV": 5.57}, "run_times": ["search for a cluster's structures on the learned potential PET-MAD-S v1.6.0, 2 runs (65 to 66 atoms): 126 to 171 s each on 8 vCPUs (AMD EPYC).", "search for a cluster's structures on the learned potential PET-OMat-S v1.0.0, 2 runs (65 to 66 atoms): 60 to 176 s each on 8 vCPUs (AMD EPYC, Intel Xeon).", "r²SCAN+rVV10 points of a first look at a cluster (first steps chosen on PET-MAD-S v1.6.0, corrected to them), in the DFT code, 7 runs (65 to 66 atoms): 142 to 491 s each on 8 vCPUs (AMD EPYC).", "r²SCAN+rVV10 points of a first look at a cluster (first steps chosen on PET-OMat-S v1.0.0, corrected to them), in the DFT code, 5 runs (65 to 66 atoms): 167 to 340 s each on 8 vCPUs (AMD EPYC).", "r²SCAN+rVV10 points that relax a cluster, with the search for lower states (first steps chosen on PET-MAD-S v1.6.0, corrected to them), in the DFT code, 5 runs (65 to 66 atoms): 598 to 1,364 s each on 16 vCPUs (AMD EPYC).", "RPBE points that relax a cluster, with the search for lower states (first steps chosen on PET-MAD-S v1.6.0, corrected to them), in the DFT code, 3 runs (65 to 66 atoms): 251 to 436 s each on 16 vCPUs (AMD EPYC).", "PBEsol points that relax a cluster, with the search for lower states (first steps chosen on PET-MAD-S v1.6.0, corrected to them), in the DFT code, 3 runs (65 to 66 atoms): 223 to 232 s each on 16 vCPUs (AMD EPYC).", "r²SCAN+rVV10 single points of a cluster lifted off its slab, with the search for lower states, in the DFT code, 2 runs (2 atoms): 97 to 255 s each on 8 vCPUs (AMD EPYC).", "r²SCAN+rVV10 relaxation of a bulk metal in the DFT code (1 atoms): 12 s on 8 vCPUs (AMD EPYC).", "r²SCAN+rVV10 relaxation of a clean slab (64 atoms): 576 s on 16 vCPUs (AMD EPYC).", "test of whether clusters break a slab's bonds, on the learned potential PET-MAD-S v1.6.0 (68 atoms): 76 s on 4 vCPUs (AMD EPYC).", "test of whether clusters break a slab's bonds, on the learned potential PET-OMat-S v1.0.0 (68 atoms): 45 s on 4 vCPUs (AMD EPYC).", "RPBE relaxation of a bulk metal in the DFT code (1 atoms): 9 s on 8 vCPUs (AMD EPYC).", "RPBE relaxation of a clean slab, 2 runs (64 atoms): 17 to 222 s each on 16 vCPUs (AMD EPYC).", "PBEsol relaxation of a bulk metal in the DFT code (1 atoms): 8 s on 8 vCPUs (AMD EPYC).", "PBEsol relaxation of a clean slab, 2 runs (64 atoms): 17 to 204 s each on 16 vCPUs (AMD EPYC).", "r²SCAN+rVV10 single point of a clean slab, with the search for lower states, in the DFT code (64 atoms): 574 s on 16 vCPUs (AMD EPYC).", "r²SCAN+rVV10 states of a free atom in the DFT code (1 atoms): 242 s on 8 vCPUs (AMD EPYC).", "RPBE single point of a clean slab, with the search for lower states, in the DFT code (64 atoms): 209 s on 16 vCPUs (AMD EPYC).", "RPBE states of a free atom in the DFT code (1 atoms): 49 s on 8 vCPUs (AMD EPYC).", "PBEsol single point of a clean slab, with the search for lower states, in the DFT code (64 atoms): 223 s on 16 vCPUs (AMD EPYC).", "PBEsol states of a free atom in the DFT code (1 atoms): 30 s on 8 vCPUs (AMD EPYC)."]}